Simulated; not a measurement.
{"formula": "Ca2CuF6", "space_group": "Cmce", "property": "phonon spectrum", "method": {"name": "harmonic phonons by finite displacements in r²SCAN", "program": "The DFT code for the forces and phonopy 4.13 for the interpolation, with our own scripts for the force constants and sums", "known_error": "In our tests of r²SCAN on magnetic insulators, mostly with a U, the highest optical frequency at Γ, without any longitudinal shift, was typically 1% from the measured one and at worst 35% (17 crystals), and the entropy, which lacks the spins' part, up to 22% too low (4)."}, "notes": ["The force constants are from frozen waves at 6 distinct wavevectors, on a superlattice that is at least 10 Å across.", "The LO–TO splitting is from Born charges and ε∞ found by perturbation theory with PBEsol+U, on the crystal as relaxed in PBEsol+U, with a U of 7 eV on Cu, so the longitudinal modes and the highest frequency are less sure than the rest.", "The optical frequencies at Γ are without the shift of the longitudinal modes.", "The sums over the modes are given whether or not the crystal survives to each temperature, and leave out anharmonicity, thermal expansion and the spins' part.", "An instability between the calculated wavevectors could be missed, as could a weak one to a uniform strain.", "The Debye temperature is that of a Debye spectrum with the same mean frequency, and can lie far from the usual one, which rests on the sound waves.", "The dispersion's lines are in the reciprocal axes of the conventional cell, and run from Γ up to the wave that doubles the primitive cell. A point with * is interpolated, which is least sure for the lowest branches, and can make a real mode imaginary. At ζ = 0 the longitudinal modes have their shift for that direction.", "Wavevectors q are in the reciprocal axes of the conventional cell.", "The remaining notes are on the crystal's structure and ground state.", "r²SCAN can choose the wrong magnetic order, or give one to a crystal that really has none."], "caution": "The crystal's structure or ground state is in some doubt; see the notes after the results.", "values": {"has_imaginary_modes": false, "highest_frequency_cm-1": 562, "optical_frequencies_at_gamma_cm-1": [58, 73, 108, 110, 124, 125, 128, 167, 169, 171, 176, 184, 186, 191, 196, 199, 208, 219, 220, 224, 226, 229, 236, 250, 254, 258, 261, 262, 270, 274, 290, 296, 304, 308, 310, 312, 314, 316, 344, 346, 351, 378, 383, 389, 390, 486, 492, 493, 501, 507, 523], "highest_longitudinal_frequency_at_gamma_cm-1": 561, "frequencies_at_zone_boundary_cm-1": {"q = (1, 0, 0)": [46, 55, 66, 66, 97, 98, 100, 108, 110, 130, 148, 172, 177, 182, 186, 189, 191, 193, 198, 202, 209, 213, 223, 229, 235, 236, 253, 256, 261, 264, 266, 269, 285, 295, 299, 299, 303, 309, 309, 309, 328, 347, 359, 377, 384, 386, 388, 451, 488, 492, 493, 499, 509, 562], "q = (0, 0, 1/2)": [79, 79, 87, 87, 109, 109, 112, 112, 149, 149, 158, 158, 184, 184, 191, 191, 214, 214, 216, 216, 218, 218, 235, 235, 251, 251, 256, 256, 262, 262, 263, 263, 270, 270, 290, 290, 300, 300, 314, 314, 318, 318, 359, 359, 400, 400, 406, 406, 491, 491, 494, 494, 520, 520], "q = (1/2, 1/2, 1/2)": [81, 81, 95, 95, 118, 118, 122, 122, 136, 136, 137, 137, 162, 162, 189, 189, 221, 221, 235, 235, 248, 248, 256, 256, 258, 258, 261, 261, 267, 267, 269, 269, 285, 285, 286, 286, 309, 309, 310, 310, 322, 322, 349, 349, 356, 356, 409, 409, 488, 488, 499, 499, 506, 506], "q = (1, 0, 1/2)": [88, 88, 95, 95, 111, 111, 114, 114, 129, 129, 146, 146, 188, 188, 204, 204, 208, 208, 212, 212, 236, 236, 245, 245, 250, 250, 252, 252, 258, 258, 261, 261, 265, 265, 283, 283, 295, 295, 324, 324, 335, 335, 365, 365, 373, 373, 409, 409, 489, 489, 503, 503, 514, 514], "q = (1/2, 1/2, 0)": [89, 89, 94, 94, 102, 102, 112, 112, 138, 138, 153, 153, 181, 181, 193, 193, 209, 209, 218, 218, 228, 228, 241, 241, 248, 248, 256, 256, 262, 262, 269, 269, 278, 278, 287, 287, 294, 294, 315, 315, 324, 324, 361, 361, 386, 386, 409, 409, 489, 489, 499, 499, 517, 517]}, "dispersion_cm-1": {"(ζ, 0, 0)": {"ζ = 0": [0, 0, 0, 58, 73, 108, 110, 124, 125, 128, 167, 170, 171, 176, 184, 186, 191, 198, 208, 208, 219, 220, 224, 226, 236, 249, 250, 254, 258, 261, 262, 270, 274, 289, 296, 304, 308, 310, 312, 314, 316, 346, 351, 378, 383, 389, 390, 452, 486, 492, 493, 501, 507, 561], "ζ = 1/2*": [31, 32, 66, 67, 72, 109, 109, 111, 112, 113, 169, 176, 179, 180, 182, 189, 191, 196, 199, 210, 213, 215, 215, 224, 244, 244, 247, 252, 261, 263, 265, 271, 279, 292, 296, 304, 309, 310, 310, 310, 321, 347, 354, 382, 383, 384, 389, 451, 487, 492, 492, 500, 508, 562], "ζ = 1": [46, 55, 66, 66, 97, 98, 100, 108, 110, 130, 148, 172, 177, 182, 186, 189, 191, 193, 198, 202, 209, 213, 223, 229, 235, 236, 253, 256, 261, 264, 266, 269, 285, 295, 299, 299, 303, 309, 309, 309, 328, 347, 359, 377, 384, 386, 388, 451, 488, 492, 493, 499, 509, 562]}, "(0, ζ, 0)": {"ζ = 0": [0, 0, 0, 58, 73, 108, 117, 124, 125, 132, 167, 169, 171, 176, 184, 186, 191, 196, 199, 208, 219, 220, 224, 227, 229, 236, 250, 254, 261, 262, 270, 274, 282, 289, 304, 305, 308, 310, 312, 316, 344, 346, 351, 378, 383, 389, 390, 411, 486, 493, 501, 507, 523, 532], "ζ = 1/2*": [79, 88, 93, 98, 104, 104, 116, 116, 128, 143, 147, 157, 175, 186, 188, 198, 207, 212, 216, 221, 221, 232, 237, 242, 248, 252, 254, 257, 257, 266, 267, 269, 271, 286, 286, 288, 292, 295, 313, 314, 317, 341, 354, 362, 377, 399, 406, 407, 489, 491, 495, 502, 515, 518], "ζ = 1": [46, 55, 66, 66, 97, 98, 100, 108, 110, 130, 148, 172, 177, 182, 186, 189, 191, 193, 198, 202, 209, 213, 223, 229, 235, 236, 253, 256, 261, 264, 266, 269, 285, 295, 299, 299, 303, 309, 309, 309, 328, 347, 359, 377, 384, 386, 388, 451, 488, 492, 493, 499, 509, 562]}, "(0, 0, ζ)": {"ζ = 0": [0, 0, 0, 58, 73, 110, 114, 124, 126, 128, 167, 169, 171, 176, 184, 186, 191, 196, 199, 212, 219, 224, 226, 229, 236, 237, 254, 254, 258, 261, 262, 270, 274, 289, 296, 308, 310, 312, 313, 314, 344, 346, 351, 378, 383, 389, 390, 415, 486, 492, 501, 507, 523, 533], "ζ = 1/4*": [47, 50, 71, 84, 95, 108, 110, 122, 135, 144, 155, 162, 168, 182, 189, 189, 196, 206, 210, 219, 219, 226, 227, 234, 237, 243, 252, 258, 260, 266, 268, 270, 273, 280, 283, 291, 301, 308, 314, 320, 330, 339, 350, 371, 389, 396, 398, 413, 486, 490, 500, 507, 512, 530], "ζ = 1/2": [79, 79, 87, 87, 109, 109, 112, 112, 149, 149, 158, 158, 184, 184, 191, 191, 214, 214, 216, 216, 218, 218, 235, 235, 251, 251, 256, 256, 262, 262, 263, 263, 270, 270, 290, 290, 300, 300, 314, 314, 318, 318, 359, 359, 400, 400, 406, 406, 491, 491, 494, 494, 520, 520]}}, "density_of_states": {"bin_width_cm-1": 40, "percent_of_modes": [0, 3, 11, 7, 10, 12, 18, 13, 6, 5, 3, 0, 10, 1, 0]}, "mean_frequency_cm-1": 264, "mean_frequency_by_element_cm-1": {"Ca": 229, "Cu": 217, "F": 284}, "debye_temperature_of_the_mean_frequency_K": 507, "widest_gap_cm-1": 34, "branch_groups": [{"branches": 48, "range_cm-1": [0, 452], "kinetic_energy_percent": {"F": 65, "Ca": 25, "Cu": 10}}, {"branches": 6, "range_cm-1": [486, 562], "kinetic_energy_percent": {"F": 80, "Cu": 18}}], "zero_point_energy_meV_per_atom": 49.1, "vibrational_free_energy_meV_per_atom": {"50 K": 49, "100 K": 47, "200 K": 36, "298 K": 16, "600 K": -86, "1000 K": -279}, "vibrational_entropy_J_per_K_mol_atoms": {"50 K": 1.4, "100 K": 5.8, "200 K": 15.7, "298 K": 23.7, "600 K": 39.8, "1000 K": 52.2}, "isochoric_heat_capacity_J_per_K_mol_atoms": {"50 K": 3.3, "100 K": 10.1, "200 K": 18.3, "298 K": 21.5, "600 K": 24.0, "1000 K": 24.6}, "isochoric_specific_heat_at_298_K_J_per_g_K": 0.749, "mean_on_site_force_constant_N_per_m": {"Ca": 140, "Cu": 263, "F": 106}, "rms_displacement_along_one_axis_at_298_K_Å": {"Ca": 0.081, "Cu": 0.088, "F": 0.108}, "rms_displacement_along_one_axis_at_0_K_Å": {"Ca": 0.047, "Cu": 0.043, "F": 0.063}, "rms_displacement_by_axis_at_298_K_Å": {"Ca": {"a": 0.083, "b": 0.081, "c": 0.081}, "Cu": {"a": 0.076, "b": 0.094, "c": 0.094}, "F": {"a": 0.111, "b": 0.107, "c": 0.107}}}, "structure": {"cell": {"a": 15.794, "b": 5.411, "c": 5.405}, "sites": [["Ca", "8d", 0.3357, 0, 0], ["Cu", "4a", 0, 0, 0], ["F", "8e", 0.25, 0.2384, 0.25], ["F", "16g", 0.0837, 0.1766, 0.8224]], "relaxed_in": "r²SCAN", "starting_structure": "a guess, made by putting other elements into another crystal's structure, and relaxing or resizing it with learned potentials"}, "ground_state": {"method": "r²SCAN", "program": "dft", "energy_above_hull_meV_per_atom": 4, "magnetic_order": "ferromagnetic", "kind_of_order_is_decided_in_this_method": false}, "notes_on_the_results": {"notes": ["The zone's boundary is listed only where a wave doubles the cell. The softest mode there has 73% of its kinetic energy on F and 27% on Ca, and moves the atoms mostly along c. F moves furthest.", "The forces are those of its calculated ferromagnetic order at 0 K.", "The remaining notes are on the crystal's structure and ground state.", "The magnetic order is undecided, since the lowest states are too close to rank with confidence.", "The gap depends on the order: in r²SCAN and on the same k-points, another state, with opposed spins and no net moment, has a gap that is 0.05 eV wider.", "Without a U, the gap in r²SCAN of a compound with moments on an open d shell can be several times too narrow."]}, "run_times": {"this_property": ["r²SCAN single point (18 atoms, 96 k-points, spin-polarised): 32 s on 4 vCPUs (AMD EPYC).", "r²SCAN single point, 71 runs (spin-polarised): from 17 s (18 atoms, 96 k-points) to 56 s (36 atoms, 48 k-points) on 16 vCPUs (AMD EPYC), summing to 46 min.", "PBEsol+U single point, 5 runs (18 atoms, spin-polarised): from 9 s (24 k-points, light settings) to 36 s (200 k-points) on 4 vCPUs (AMD EPYC), summing to 82 s.", "PBEsol+U search for the lowest filling of the orbitals, 2 runs (18 atoms, 15 k-points, spin-polarised, light settings): 9 to 47 s each on 4 vCPUs (AMD EPYC).", "PBEsol+U relaxation (18 atoms, 36 k-points, spin-polarised, 5 steps): 22 s on 4 vCPUs (AMD EPYC).", "PBEsol+U single point with band energies, 2 runs (18 atoms, 200 k-points, spin-polarised): 14 s (bands at 31 k-points) and 17 s (bands at 74 k-points) on 16 vCPUs (AMD EPYC).", "PBEsol+U DFPT permittivity and Born charges with their ground state (18 atoms, 36 k-points, further k-points of its own for the field's response, spin-polarised): 22 s on 16 vCPUs (AMD EPYC).", "phonopy, phonon spectrum and thermal properties from given force constants (18 atoms): 12 s on 4 vCPUs (Intel Xeon).", "phonopy, phonon density of states from given force constants (18 atoms): 5 s on 4 vCPUs (Intel Xeon).", "phonopy, phonon dispersion from given force constants (18 atoms): 1 s on 4 vCPUs (Intel Xeon).", "Together these used 13 vCPU-hours."]}}